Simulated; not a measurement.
{"series": "Covers on the 0.69 nm (100) film of NbAs (TaAs type)", "what_changes": "the element on its upper face, at 2.4 atoms per nm²", "about": "These values are gathered from the members' own records, and the series may have further members that aren't given here. A pair of members is compared in the methods that have both. The methods disagree on it if two put it in opposite orders, each by more than any stated margin, and it's otherwise too close to tell if one is within that margin. Signs are counted likewise. A percentage is null where the mean size is within the margin. Agreement between methods doesn't show that they're right.", "quantities": [{"quantity": "the change in the ballistic conductance along [010], in % of the bare film's", "methods_and_checks": ["Plane-wave DFT in VASP, for perfect, free-standing cuts through the crystal, relaxed in r²SCAN, and scaled to each other method's lattice. The cover has one atom in each repeat of the bare film, or 2.4 per nm². It's perfectly ordered, so it changes the bands but scatters nothing. Its atoms lie 3.5 Å apart, in rows that are 11.8 Å apart and run at 0° to [010] and 90° to [001]. PBEsol+SOC has spin–orbit coupling. Sizes are nominal. The ballistic conductance counts the open channels at 300 K, and isn't a resistivity. It hasn't been checked against measurements."], "members": [{"member": "Cl", "note": "It has moments in r²SCAN, unlike the bulk in these runs. r²SCAN tends to overestimate a metal's moments, so they may be too large or spurious. Only r²SCAN's values are of a state with spin, as the other methods' final runs have none, which is part of their spread. In r²SCAN two starts ended in different states of the spins. ", "r²SCAN": -28.0, "PBEsol": -32.0, "RPBE": -29.0, "PBEsol+SOC": -26.0}, {"member": "F", "note": "It has moments in r²SCAN, unlike the bulk in these runs. r²SCAN tends to overestimate a metal's moments, so they may be too large or spurious. Only r²SCAN's values are of a state with spin, as the other methods' final runs have none, which is part of their spread. In r²SCAN two starts ended in different states of the spins. ", "r²SCAN": -30.0, "PBEsol": -28.0, "RPBE": -27.0, "PBEsol+SOC": -24.0}, {"member": "H", "note": "It has moments in r²SCAN, unlike the bulk in these runs. r²SCAN tends to overestimate a metal's moments, so they may be too large or spurious. Only r²SCAN's values are of a state with spin, as the other methods' final runs have none, which is part of their spread. In r²SCAN two starts ended in different states of the spins. ", "r²SCAN": -21.0, "PBEsol": -22.0, "RPBE": -17.0, "PBEsol+SOC": -20.0}, {"member": "N", "note": "It has moments in r²SCAN, unlike the bulk in these runs. r²SCAN tends to overestimate a metal's moments, so they may be too large or spurious. The methods differ by over half on the largest moment, which is part of their spread. PBEsol's state has some spin, which PBEsol+SOC leaves out, so their difference needn't have the size, or even the sign, of spin–orbit coupling's own effect. Of the bare film. Only r²SCAN's values are of a state with spin, as the other methods' final runs have none, which is part of their spread. Of the bare film. Of the bare film. In r²SCAN two starts ended in different states of the spins. ", "r²SCAN": -50.0, "PBEsol": -40.0, "RPBE": -47.0, "PBEsol+SOC": -33.0}, {"member": "O", "note": "It has moments in r²SCAN, unlike the bulk in these runs. r²SCAN tends to overestimate a metal's moments, so they may be too large or spurious. Only r²SCAN's values are of a state with spin, as the other methods' final runs have none, which is part of their spread. In r²SCAN two starts ended in different states of the spins. ", "r²SCAN": -44.0, "PBEsol": -33.0, "RPBE": -38.0, "PBEsol+SOC": -32.0}], "agreement": {"margin": 3.0, "all methods": {"on_each_member's_sign": {"agree": 5, "disagree": 0}, "on_each_pair's_order": {"agree": 7, "disagree": 0, "too_close_to_tell": 3}}, "PBEsol against r²SCAN": {"on_each_member's_sign": {"agree": 5, "disagree": 0}, "on_each_pair's_order": {"agree": 8, "disagree": 0, "too_close_to_tell": 2}, "mean_difference": 3.6, "mean_absolute_difference_as_percent_of_the_mean_size": 16.2, "mean_absolute_difference_in_changes_between_members_as_percent_of_their_mean_size": 55.4}, "RPBE against r²SCAN": {"on_each_member's_sign": {"agree": 5, "disagree": 0}, "on_each_pair's_order": {"agree": 9, "disagree": 0, "too_close_to_tell": 1}, "mean_difference": 3.0, "mean_absolute_difference_as_percent_of_the_mean_size": 9.8, "mean_absolute_difference_in_changes_between_members_as_percent_of_their_mean_size": 20.3}, "PBEsol+SOC against r²SCAN": {"on_each_member's_sign": {"agree": 5, "disagree": 0}, "on_each_pair's_order": {"agree": 8, "disagree": 0, "too_close_to_tell": 2}, "mean_difference": 7.6, "mean_absolute_difference_as_percent_of_the_mean_size": 22.0, "mean_absolute_difference_in_changes_between_members_as_percent_of_their_mean_size": 56.8}}}, {"quantity": "the change in the ballistic conductance along [001], in % of the bare film's", "methods_and_checks": ["Plane-wave DFT in VASP, for perfect, free-standing cuts through the crystal, relaxed in r²SCAN, and scaled to each other method's lattice. The cover has one atom in each repeat of the bare film, or 2.4 per nm². It's perfectly ordered, so it changes the bands but scatters nothing. Its atoms lie 3.5 Å apart, in rows that are 11.8 Å apart and run at 0° to [010] and 90° to [001]. PBEsol+SOC has spin–orbit coupling. Sizes are nominal. The ballistic conductance counts the open channels at 300 K, and isn't a resistivity. It hasn't been checked against measurements."], "members": [{"member": "Cl", "note": "It has moments in r²SCAN, unlike the bulk in these runs. r²SCAN tends to overestimate a metal's moments, so they may be too large or spurious. Only r²SCAN's values are of a state with spin, as the other methods' final runs have none, which is part of their spread. In r²SCAN two starts ended in different states of the spins. ", "r²SCAN": -29.0, "PBEsol": -32.0, "RPBE": -33.0, "PBEsol+SOC": -23.0}, {"member": "F", "note": "It has moments in r²SCAN, unlike the bulk in these runs. r²SCAN tends to overestimate a metal's moments, so they may be too large or spurious. Only r²SCAN's values are of a state with spin, as the other methods' final runs have none, which is part of their spread. In r²SCAN two starts ended in different states of the spins. ", "r²SCAN": -11.0, "PBEsol": -16.0, "RPBE": -19.0, "PBEsol+SOC": -6.0}, {"member": "H", "note": "It has moments in r²SCAN, unlike the bulk in these runs. r²SCAN tends to overestimate a metal's moments, so they may be too large or spurious. Only r²SCAN's values are of a state with spin, as the other methods' final runs have none, which is part of their spread. In r²SCAN two starts ended in different states of the spins. ", "r²SCAN": 12.0, "PBEsol": 8.0, "RPBE": 3.0, "PBEsol+SOC": 19.0}, {"member": "N", "note": "It has moments in r²SCAN, unlike the bulk in these runs. r²SCAN tends to overestimate a metal's moments, so they may be too large or spurious. The methods differ by over half on the largest moment, which is part of their spread. PBEsol's state has some spin, which PBEsol+SOC leaves out, so their difference needn't have the size, or even the sign, of spin–orbit coupling's own effect. Of the bare film. Only r²SCAN's values are of a state with spin, as the other methods' final runs have none, which is part of their spread. Of the bare film. Of the bare film. In r²SCAN two starts ended in different states of the spins. ", "r²SCAN": -60.0, "PBEsol": -62.0, "RPBE": -62.0, "PBEsol+SOC": -56.0}, {"member": "O", "note": "It has moments in r²SCAN, unlike the bulk in these runs. r²SCAN tends to overestimate a metal's moments, so they may be too large or spurious. Only r²SCAN's values are of a state with spin, as the other methods' final runs have none, which is part of their spread. In r²SCAN two starts ended in different states of the spins. ", "r²SCAN": -36.0, "PBEsol": -37.0, "RPBE": -38.0, "PBEsol+SOC": -31.0}], "agreement": {"margin": 3.0, "all methods": {"on_each_member's_sign": {"agree": 4, "disagree": 0, "too_close_to_tell": 1}, "on_each_pair's_order": {"agree": 10, "disagree": 0}}, "PBEsol against r²SCAN": {"on_each_member's_sign": {"agree": 5, "disagree": 0}, "on_each_pair's_order": {"agree": 10, "disagree": 0}, "mean_difference": -3.0, "mean_absolute_difference_as_percent_of_the_mean_size": 10.1, "mean_absolute_difference_in_changes_between_members_as_percent_of_their_mean_size": 5.9}, "RPBE against r²SCAN": {"on_each_member's_sign": {"agree": 4, "disagree": 0, "too_close_to_tell": 1}, "on_each_pair's_order": {"agree": 10, "disagree": 0}, "mean_difference": -5.0, "mean_absolute_difference_as_percent_of_the_mean_size": 16.9, "mean_absolute_difference_in_changes_between_members_as_percent_of_their_mean_size": 11.8}, "PBEsol+SOC against r²SCAN": {"on_each_member's_sign": {"agree": 5, "disagree": 0}, "on_each_pair's_order": {"agree": 10, "disagree": 0}, "mean_difference": 5.4, "mean_absolute_difference_as_percent_of_the_mean_size": 18.2, "mean_absolute_difference_in_changes_between_members_as_percent_of_their_mean_size": 4.1}}}]}